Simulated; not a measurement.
{"series": "Diffusion of Ge along the Σ11 (113)[1-10] symmetric tilt boundary of metals", "what_changes": "the host", "about": "These values are gathered from the members' own records, and the series may have further members that aren't given here. A pair of members is compared in the methods that have both. The methods disagree on it if two put it in opposite orders, each by more than any stated margin, and it's otherwise too close to tell if one is within that margin. Signs are counted likewise. A percentage is null where the mean size is within the margin. Agreement between methods doesn't show that they're right.", "quantities": [{"quantity": "activation energy in the easiest direction, in eV", "methods_and_checks": ["r²SCAN forms and saddles in the DFT code, from a learned potential's search, with the other methods as single points on those structures, scaled to their own lattices. They're at 0 K, with one defect in a small periodic cell. Each activation energy counts from the lowest state in its own cell, so a boundary that binds the mover can have a higher one than the crystal and still carry more. H, B, C, N and O were made to travel only as interstitials. This sort missed its lab check, of activation energies in metals. Differences between guests in one metal were off by 0.41 eV, or 148% of their measured size. Differences between metals' self-diffusion were off by 0.50 eV, or 54% of their measured size. Most guests' measurements are of the triple product, which includes segregation, and were compared with the route's top over the guest in the perfect crystal. The median of three of our higher-energy boundaries stood for a polycrystal. Each was taken in its easiest direction, though a real polycrystal needs the harder ones too."], "members": [{"member": "Cu (fcc)", "r²SCAN": 1.24, "PBEsol": 1.33, "RPBE": 1.06}, {"member": "Rh (fcc)", "r²SCAN": 2.4, "PBEsol": 2.63, "RPBE": 2.21}, {"member": "Ir (fcc)", "r²SCAN": 2.62, "PBEsol": 2.86, "RPBE": 2.41}], "agreement": {"margin": 0.05, "all methods": {"on_each_member's_sign": {"agree": 3, "disagree": 0}, "on_each_pair's_order": {"agree": 3, "disagree": 0}}, "PBEsol against r²SCAN": {"on_each_member's_sign": {"agree": 3, "disagree": 0}, "on_each_pair's_order": {"agree": 3, "disagree": 0}, "mean_difference": 0.187, "mean_absolute_difference_as_percent_of_the_mean_size": 8.9, "mean_absolute_difference_in_changes_between_members_as_percent_of_their_mean_size": 10.9}, "RPBE against r²SCAN": {"on_each_member's_sign": {"agree": 3, "disagree": 0}, "on_each_pair's_order": {"agree": 3, "disagree": 0}, "mean_difference": -0.193, "mean_absolute_difference_as_percent_of_the_mean_size": 9.3, "mean_absolute_difference_in_changes_between_members_as_percent_of_their_mean_size": 2.2}}}, {"quantity": "segregation energy of the lowest state, in eV (negative where it's bound)", "methods_and_checks": ["r²SCAN forms and saddles in the DFT code, from a learned potential's search, with the other methods as single points on those structures, scaled to their own lattices. They're at 0 K, with one defect in a small periodic cell. Each activation energy counts from the lowest state in its own cell, so a boundary that binds the mover can have a higher one than the crystal and still carry more. H, B, C, N and O were made to travel only as interstitials. This sort missed its lab check, of activation energies in metals. Differences between guests in one metal were off by 0.41 eV, or 148% of their measured size. Differences between metals' self-diffusion were off by 0.50 eV, or 54% of their measured size. Most guests' measurements are of the triple product, which includes segregation, and were compared with the route's top over the guest in the perfect crystal. The median of three of our higher-energy boundaries stood for a polycrystal. Each was taken in its easiest direction, though a real polycrystal needs the harder ones too."], "members": [{"member": "Cu (fcc)", "r²SCAN": -0.14, "PBEsol": -0.15, "RPBE": -0.11}, {"member": "Rh (fcc)", "r²SCAN": -0.3, "PBEsol": -0.32, "RPBE": -0.28}, {"member": "Ir (fcc)", "r²SCAN": -0.57, "PBEsol": -0.58, "RPBE": -0.53}], "agreement": {"margin": 0.05, "all methods": {"on_each_member's_sign": {"agree": 3, "disagree": 0}, "on_each_pair's_order": {"agree": 3, "disagree": 0}}, "PBEsol against r²SCAN": {"on_each_member's_sign": {"agree": 3, "disagree": 0}, "on_each_pair's_order": {"agree": 3, "disagree": 0}, "mean_difference": -0.0133, "mean_absolute_difference_as_percent_of_the_mean_size": 4.0, "mean_absolute_difference_in_changes_between_members_as_percent_of_their_mean_size": 2.3}, "RPBE against r²SCAN": {"on_each_member's_sign": {"agree": 3, "disagree": 0}, "on_each_pair's_order": {"agree": 3, "disagree": 0}, "mean_difference": 0.03, "mean_absolute_difference_as_percent_of_the_mean_size": 8.9, "mean_absolute_difference_in_changes_between_members_as_percent_of_their_mean_size": 4.7}}}, {"quantity": "activation energy in the easiest direction less the perfect crystal's, in eV", "methods_and_checks": ["r²SCAN forms and saddles in the DFT code, from a learned potential's search, with the other methods as single points on those structures, scaled to their own lattices. They're at 0 K, with one defect in a small periodic cell. Each activation energy counts from the lowest state in its own cell, so a boundary that binds the mover can have a higher one than the crystal and still carry more. H, B, C, N and O were made to travel only as interstitials. This sort missed its lab check, of activation energies in metals. Differences between guests in one metal were off by 0.41 eV, or 148% of their measured size. Differences between metals' self-diffusion were off by 0.50 eV, or 54% of their measured size. Most guests' measurements are of the triple product, which includes segregation, and were compared with the route's top over the guest in the perfect crystal. The median of three of our higher-energy boundaries stood for a polycrystal. Each was taken in its easiest direction, though a real polycrystal needs the harder ones too."], "members": [{"member": "Cu (fcc)", "r²SCAN": -0.51, "PBEsol": -0.55, "RPBE": -0.45}, {"member": "Rh (fcc)", "r²SCAN": -0.68, "PBEsol": -0.81, "RPBE": -0.65}, {"member": "Ir (fcc)", "r²SCAN": -0.88, "PBEsol": -1.01, "RPBE": -0.89}], "agreement": {"margin": 0.05, "all methods": {"on_each_member's_sign": {"agree": 3, "disagree": 0}, "on_each_pair's_order": {"agree": 3, "disagree": 0}}, "PBEsol against r²SCAN": {"on_each_member's_sign": {"agree": 3, "disagree": 0}, "on_each_pair's_order": {"agree": 3, "disagree": 0}, "mean_difference": -0.1, "mean_absolute_difference_as_percent_of_the_mean_size": 14.5, "mean_absolute_difference_in_changes_between_members_as_percent_of_their_mean_size": 24.3}, "RPBE against r²SCAN": {"on_each_member's_sign": {"agree": 3, "disagree": 0}, "on_each_pair's_order": {"agree": 3, "disagree": 0}, "mean_difference": 0.0267, "mean_absolute_difference_as_percent_of_the_mean_size": 4.8, "mean_absolute_difference_in_changes_between_members_as_percent_of_their_mean_size": 18.9}}}, {"quantity": "activation energy of that mover's dilute flux in the easiest direction less the perfect crystal's, in eV (with the segregation energy counted)", "methods_and_checks": ["r²SCAN forms and saddles in the DFT code, from a learned potential's search, with the other methods as single points on those structures, scaled to their own lattices. They're at 0 K, with one defect in a small periodic cell. Each activation energy counts from the lowest state in its own cell, so a boundary that binds the mover can have a higher one than the crystal and still carry more. H, B, C, N and O were made to travel only as interstitials. This sort missed its lab check, of activation energies in metals. Differences between guests in one metal were off by 0.41 eV, or 148% of their measured size. Differences between metals' self-diffusion were off by 0.50 eV, or 54% of their measured size. Most guests' measurements are of the triple product, which includes segregation, and were compared with the route's top over the guest in the perfect crystal. The median of three of our higher-energy boundaries stood for a polycrystal. Each was taken in its easiest direction, though a real polycrystal needs the harder ones too."], "members": [{"member": "Cu (fcc)", "r²SCAN": -0.66, "PBEsol": -0.7, "RPBE": -0.57}, {"member": "Rh (fcc)", "r²SCAN": -0.98, "PBEsol": -1.13, "RPBE": -0.93}, {"member": "Ir (fcc)", "r²SCAN": -1.45, "PBEsol": -1.59, "RPBE": -1.42}], "agreement": {"margin": 0.05, "all methods": {"on_each_member's_sign": {"agree": 3, "disagree": 0}, "on_each_pair's_order": {"agree": 3, "disagree": 0}}, "PBEsol against r²SCAN": {"on_each_member's_sign": {"agree": 3, "disagree": 0}, "on_each_pair's_order": {"agree": 3, "disagree": 0}, "mean_difference": -0.11, "mean_absolute_difference_as_percent_of_the_mean_size": 10.7, "mean_absolute_difference_in_changes_between_members_as_percent_of_their_mean_size": 13.9}, "RPBE against r²SCAN": {"on_each_member's_sign": {"agree": 3, "disagree": 0}, "on_each_pair's_order": {"agree": 3, "disagree": 0}, "mean_difference": 0.0567, "mean_absolute_difference_as_percent_of_the_mean_size": 5.5, "mean_absolute_difference_in_changes_between_members_as_percent_of_their_mean_size": 7.6}}}]}